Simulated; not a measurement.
{"formula": "TlV3S5", "space_group": "C2/m", "property": "orbital make-up of the electronic states", "method": {"name": "r²SCAN, with Löwdin's projections of the states", "program": "our DFT code", "known_error": "In our tests on 61 crystals, our DFT code and VASP agreed within 0.05 eV on a centre and 1 point on a share nine times in ten, but another choice of orbitals often changes a share by 10 to 60% of itself, and typically moves a centre by 0.1 eV, or by 0.3 for an early metal's d and 0.7 for a metal's p."}, "notes": ["Our DFT code projects the states on free atoms' orbitals, made orthogonal by Löwdin's method, and our own script averages over energy, so counts and shares are approximate.", "A shell's centre is the mean energy of the middle 80% of its filled states, over all its element's atoms, and its marks are the means around their 10% and 90% points. Its count includes its share of the bonds, so a formally empty shell has one too.", "Energies are from the Fermi level, and states are counted down to −17 eV. A shell may have gaps between its marks, so its centre is a mean and needn't be a level. Weight in a distant band can pull a mark far out, and the centre too.", "Densities of states are of both spins, and are converged to about 5%, except beside narrow peaks and in dips. Those at the Fermi level are averaged over about 0.1 eV, so beside a steep edge they take in its tail.", "The rest of the states lies in shells that aren't named, such as most elements' outer s, or in no orbital, as between the atoms. Most metals' empty p shells aren't projected on, so their neighbours' counts and shares take in part of that weight.", "These states are calculated without spin–orbit coupling, which would split Tl 6p.", "The remaining notes are on the crystal's structure and ground state.", "r²SCAN can give a metal moments that are too large, or that the real one lacks, and can choose the wrong order.", "r²SCAN's large moments on V made several metals' volumes over 5% too large in our tests."], "caution": "The crystal's structure or ground state is in some doubt; see the notes after the results.", "values": {"filled_shells": {"Tl 6s": {"electrons_per_atom": 1.8, "centre_eV": -5.38, "lower_mark_eV": -7.3, "upper_mark_eV": -2.6}, "Tl 6p": {"electrons_per_atom": 0.9, "centre_eV": null, "lower_mark_eV": null, "upper_mark_eV": -2.0}, "V 3d": {"electrons_per_atom": 3.7, "centre_eV": -2.39, "lower_mark_eV": -6.0, "upper_mark_eV": -0.5}, "S 3p": {"electrons_per_atom": 4.7, "centre_eV": -3.79, "lower_mark_eV": -5.8, "upper_mark_eV": -1.9}}, "states_at_the_fermi_level_per_eV_per_atom": 0.16, "mean_states_per_eV_per_atom_in_ranges_from_the_fermi_level": {"−1.5 to 0 eV": 0.47, "−0.3 to 0 eV": 0.13, "0 to 0.3 eV": 0.49, "0 to 1.5 eV": 0.5}, "shares_at_the_fermi_level_percent": {"V 3d": 73, "S 3p": 23, "Tl 6p": 1, "the rest": 2}, "states_at_the_fermi_level_per_eV_per_atom_of_its_element": {"Tl 6s": 0.003, "Tl 6p": 0.01, "V 3d": 0.34, "S 3p": 0.066}}, "structure": {"cell": {"a": 19.419, "b": 3.516, "c": 12.019, "beta": 122.69}, "sites": [["Tl", "4i", 0.2309, 0, 0.327], ["V", "2a", 0, 0, 0], ["V", "2c", 0, 0, 0.5], ["V", "4i", 0.3257, 0, 0.0967], ["V", "4i", 0.4887, 0, 0.7171], ["S", "4i", 0.0804, 0, 0.8928], ["S", "4i", 0.0935, 0, 0.4231], ["S", "4i", 0.2463, 0, 0.8706], ["S", "4i", 0.4171, 0, 0.3473], ["S", "4i", 0.4213, 0, 0.8385]], "relaxed_in": "r²SCAN", "starting_structure": "a guess, made by putting other elements into another crystal's structure, and relaxing or resizing it with learned potentials"}, "ground_state": {"method": "r²SCAN", "program": "our DFT code", "energy_above_hull_meV_per_atom": 10, "magnetic_order": "ferrimagnetic", "kind_of_order_is_decided_in_this_method": false}, "notes_on_the_results": {"notes": ["Part of Tl 6p lies far down, among the s bands, which pull its lower mark down to −13.7 eV, and can pull its centre too, which comes out at −6.33 eV, so neither is given as a value.", "Within 1.5 eV of the Fermi level the density of states, per eV and atom and averaged over about 0.1 eV, is highest (1.03) at +0.30 eV. It stays above half of that from +0.18 to +0.47 eV. Within 1.5 eV of the Fermi level it is lowest (0.12) at −0.20 eV.", "The remaining notes are on the crystal's structure and ground state.", "The magnetic order is undecided, since the lowest states are too close to rank with confidence.", "The ground state's bands, in r²SCAN, touch or overlap only slightly, and that functional can close a real gap."]}, "run_times": {"this_property": ["Our DFT code, r²SCAN single point with density of states (18 atoms, 11×11×11 k-mesh, 19×19×19 k-mesh for the density of states, spin-polarised): 17 min on 16 vCPUs (Intel Xeon)."]}}